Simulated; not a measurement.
{"series": "Adsorption of H2S on fluorinated SiO₂", "what_changes": "its form and face", "about": "These values are gathered from the members' own records, and the series may have further members that aren't given here. A pair of members is compared in the methods that have both. The methods disagree on it if two put it in opposite orders, each by more than any stated margin, and it's otherwise too close to tell if one is within that margin. Signs are counted likewise. A percentage is null where the mean size is within the margin. Agreement between methods doesn't show that they're right.", "quantities": [{"quantity": "adsorption energy, in eV", "methods_and_checks": ["Plane-wave PAW DFT, with one adsorbate in a periodic slab's cell. A learned potential proposed the poses, r²SCAN+rVV10 relaxed the best, and the other functionals took its lowest structure, which they relaxed again on metals and left as it was elsewhere, so another form may be lower in them. Each value is for the lowest structure found in which the adsorbate stays whole, counted from the clean slab and the free adsorbate, and is negative for binding. A member that reacted in every start, or in effect in its lowest structure, is missing. Reactions weren't searched for and no barrier was calculated, so a member with no remark on a lower product may be only metastable too. Members can also differ in their cell, as each one's coverage shows, and unlike surfaces in their slab's thickness and in how fully they're ended."], "members": [{"member": "α-quartz SiO₂(0001) with 9.7 F per nm²", "note": "0.7 per nm²; no bond to the surface; its class is unchecked against measurements", "r²SCAN+rVV10": -0.23, "rev-vdW-DF2": -0.17, "RPBE-D3": -0.17, "HSE06-D3": -0.22, "ωB97M-V": -0.22}, {"member": "α-cristobalite SiO₂(101) with 4.9 F per nm²", "note": "0.6 per nm²; no bond to the surface; its class is unchecked against measurements", "r²SCAN+rVV10": -0.25, "rev-vdW-DF2": -0.21, "RPBE-D3": -0.22, "HSE06-D3": -0.27, "ωB97M-V": -0.25}, {"member": "amorphous SiO₂ with 4.1 F per nm²", "note": "0.7 per nm²; no bond to the surface, reaching below the outermost atoms; counted from a metastable form of the clean slab; its class is unchecked against measurements", "r²SCAN+rVV10": -0.29, "rev-vdW-DF2": -0.26, "RPBE-D3": -0.27, "HSE06-D3": -0.35, "ωB97M-V": -0.31}], "agreement": {"margin": 0.05, "all methods": {"on_each_member's_sign": {"agree": 3, "disagree": 0}, "on_each_pair's_order": {"agree": 1, "disagree": 0, "too_close_to_tell": 2}}, "rev-vdW-DF2 against r²SCAN+rVV10": {"on_each_member's_sign": {"agree": 3, "disagree": 0}, "on_each_pair's_order": {"agree": 1, "disagree": 0, "too_close_to_tell": 2}, "mean_difference": 0.0433, "mean_absolute_difference_as_percent_of_the_mean_size": 16.9, "mean_absolute_difference_in_changes_between_members_as_percent_of_their_mean_size": null}, "RPBE-D3 against r²SCAN+rVV10": {"on_each_member's_sign": {"agree": 3, "disagree": 0}, "on_each_pair's_order": {"agree": 1, "disagree": 0, "too_close_to_tell": 2}, "mean_difference": 0.0367, "mean_absolute_difference_as_percent_of_the_mean_size": 14.3, "mean_absolute_difference_in_changes_between_members_as_percent_of_their_mean_size": null}, "HSE06-D3 against r²SCAN+rVV10": {"on_each_member's_sign": {"agree": 3, "disagree": 0}, "on_each_pair's_order": {"agree": 1, "disagree": 0, "too_close_to_tell": 2}, "mean_difference": -0.0233, "mean_absolute_difference_as_percent_of_the_mean_size": 11.7, "mean_absolute_difference_in_changes_between_members_as_percent_of_their_mean_size": null}, "ωB97M-V against r²SCAN+rVV10": {"on_each_member's_sign": {"agree": 3, "disagree": 0}, "on_each_pair's_order": {"agree": 1, "disagree": 0, "too_close_to_tell": 2}, "mean_difference": -0.00333, "mean_absolute_difference_as_percent_of_the_mean_size": 3.9, "mean_absolute_difference_in_changes_between_members_as_percent_of_their_mean_size": null}}}]}